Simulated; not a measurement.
{"series": "Ordered monolayers: R–PO(OH)₂ → RPO₃* + H₂; bare Ru(0001); 3.17 molecules per nm²", "what_changes": "the tail", "about": "These values are gathered from the members' own records, and the series may have further members that aren't given here. A pair of members is compared in the methods that have both. The methods disagree on it if two put it in opposite orders, each by more than any stated margin, and it's otherwise too close to tell if one is within that margin. Signs are counted likewise. A percentage is null where the mean size is within the margin. Agreement between methods doesn't show that they're right.", "quantities": [{"quantity": "the energy of the equation, per molecule, in eV", "methods_and_checks": ["Plane-wave PAW DFT in VASP 6.6.1, at 0 K with no vibrations. rev-vdW-DF2 relaxed the structures, and r²SCAN+rVV10, optB88-vdW and BEEF-vdW are single points on those. These calculations missed our marks against measured monolayers, as their changes of work function are off by 69 to 87%, mostly too negative, and their energies are unchecked. A second, harder search of 55 random layers found a packing over 0.1 eV lower for 3 of them, by up to 0.3 eV (16%). It moved their changes of work function, which depend strongly on the packing, by about 0.14 eV (12%) on average, and by up to 1.6 eV."], "members": [{"member": "R = butyl", "rev-vdW-DF2": -2.18, "r²SCAN+rVV10": -2.42, "optB88-vdW": -2.39, "BEEF-vdW": -1.63}, {"member": "R = phenyl", "note": "A ring has leant over, and binds the metal through its own carbons, so its values are unlike an upright layer's, which in BEEF-vdW is often the lower.", "rev-vdW-DF2": -2.41, "r²SCAN+rVV10": -2.68, "optB88-vdW": -2.4, "BEEF-vdW": -1.33}, {"member": "R = octyl", "rev-vdW-DF2": -2.37, "r²SCAN+rVV10": -2.59, "optB88-vdW": -2.68, "BEEF-vdW": -1.89}, {"member": "R = 1H,1H,2H,2H-perfluorodecyl", "rev-vdW-DF2": -2.57, "r²SCAN+rVV10": -2.96, "optB88-vdW": -3.1, "BEEF-vdW": -2.3}, {"member": "R = dodecyl", "rev-vdW-DF2": -2.75, "r²SCAN+rVV10": -3.01, "optB88-vdW": -3.21, "BEEF-vdW": -2.06}, {"member": "R = octadecyl", "rev-vdW-DF2": -3.25, "r²SCAN+rVV10": -3.5, "optB88-vdW": -3.94, "BEEF-vdW": -2.47}], "agreement": {"margin": 0.1, "all methods": {"on_each_member's_sign": {"agree": 6, "disagree": 0}, "on_each_pair's_order": {"agree": 12, "disagree": 2, "too_close_to_tell": 1}}, "r²SCAN+rVV10 against rev-vdW-DF2": {"on_each_member's_sign": {"agree": 6, "disagree": 0}, "on_each_pair's_order": {"agree": 13, "disagree": 0, "too_close_to_tell": 2}, "mean_difference": -0.272, "mean_absolute_difference_as_percent_of_the_mean_size": 10.5, "mean_absolute_difference_in_changes_between_members_as_percent_of_their_mean_size": 14.3}, "optB88-vdW against rev-vdW-DF2": {"on_each_member's_sign": {"agree": 6, "disagree": 0}, "on_each_pair's_order": {"agree": 13, "disagree": 0, "too_close_to_tell": 2}, "mean_difference": -0.365, "mean_absolute_difference_as_percent_of_the_mean_size": 14.2, "mean_absolute_difference_in_changes_between_members_as_percent_of_their_mean_size": 69.3}, "BEEF-vdW against rev-vdW-DF2": {"on_each_member's_sign": {"agree": 6, "disagree": 0}, "on_each_pair's_order": {"agree": 12, "disagree": 2, "too_close_to_tell": 1}, "mean_difference": 0.642, "mean_absolute_difference_as_percent_of_the_mean_size": 24.8, "mean_absolute_difference_in_changes_between_members_as_percent_of_their_mean_size": 76.5}}}, {"quantity": "the change of work function, in eV", "methods_and_checks": ["Plane-wave PAW DFT in VASP 6.6.1, at 0 K with no vibrations. rev-vdW-DF2 relaxed the structures, and r²SCAN+rVV10, optB88-vdW and BEEF-vdW are single points on those. These calculations missed our marks against measured monolayers, as their changes of work function are off by 69 to 87%, mostly too negative, and their energies are unchecked. A second, harder search of 55 random layers found a packing over 0.1 eV lower for 3 of them, by up to 0.3 eV (16%). It moved their changes of work function, which depend strongly on the packing, by about 0.14 eV (12%) on average, and by up to 1.6 eV."], "members": [{"member": "R = butyl", "rev-vdW-DF2": -0.91, "r²SCAN+rVV10": -0.81, "optB88-vdW": -0.84, "BEEF-vdW": -0.69}, {"member": "R = phenyl", "note": "A ring has leant over, and binds the metal through its own carbons, so its values are unlike an upright layer's, which in BEEF-vdW is often the lower.", "rev-vdW-DF2": -0.12, "r²SCAN+rVV10": 0.0, "optB88-vdW": -0.06, "BEEF-vdW": 0.11}, {"member": "R = octyl", "rev-vdW-DF2": -0.99, "r²SCAN+rVV10": -0.9, "optB88-vdW": -0.92, "BEEF-vdW": -0.76}, {"member": "R = 1H,1H,2H,2H-perfluorodecyl", "rev-vdW-DF2": 0.79, "r²SCAN+rVV10": 0.9, "optB88-vdW": 0.87, "BEEF-vdW": 1.04}, {"member": "R = dodecyl", "rev-vdW-DF2": -0.99, "r²SCAN+rVV10": -0.91, "optB88-vdW": -0.92, "BEEF-vdW": -0.77}, {"member": "R = octadecyl", "rev-vdW-DF2": -1.04, "r²SCAN+rVV10": -0.96, "optB88-vdW": -0.98, "BEEF-vdW": -0.81}], "agreement": {"margin": 0.3, "all methods": {"on_each_member's_sign": {"agree": 5, "disagree": 0, "too_close_to_tell": 1}, "on_each_pair's_order": {"agree": 9, "disagree": 0, "too_close_to_tell": 6}}, "r²SCAN+rVV10 against rev-vdW-DF2": {"on_each_member's_sign": {"agree": 5, "disagree": 0, "too_close_to_tell": 1}, "on_each_pair's_order": {"agree": 9, "disagree": 0, "too_close_to_tell": 6}, "mean_difference": 0.0967, "mean_absolute_difference_as_percent_of_the_mean_size": 12.0, "mean_absolute_difference_in_changes_between_members_as_percent_of_their_mean_size": 2.5}, "optB88-vdW against rev-vdW-DF2": {"on_each_member's_sign": {"agree": 5, "disagree": 0, "too_close_to_tell": 1}, "on_each_pair's_order": {"agree": 9, "disagree": 0, "too_close_to_tell": 6}, "mean_difference": 0.0683, "mean_absolute_difference_as_percent_of_the_mean_size": 8.5, "mean_absolute_difference_in_changes_between_members_as_percent_of_their_mean_size": 1.1}, "BEEF-vdW against rev-vdW-DF2": {"on_each_member's_sign": {"agree": 5, "disagree": 0, "too_close_to_tell": 1}, "on_each_pair's_order": {"agree": 9, "disagree": 0, "too_close_to_tell": 6}, "mean_difference": 0.23, "mean_absolute_difference_as_percent_of_the_mean_size": 28.5, "mean_absolute_difference_in_changes_between_members_as_percent_of_their_mean_size": 1.5}}}]}